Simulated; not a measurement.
{"series": "Ordered monolayers: R = benzyl; bare rutile SnO₂(110); 3.11 molecules per nm²", "what_changes": "the head", "about": "These values are gathered from the members' own records, and the series may have further members that aren't given here. A pair of members is compared in the methods that have both. The methods disagree on it if two put it in opposite orders, each by more than any stated margin, and it's otherwise too close to tell if one is within that margin. Signs are counted likewise. A percentage is null where the mean size is within the margin. Agreement between methods doesn't show that they're right.", "quantities": [{"quantity": "the energy of the equation, per molecule, in eV", "methods_and_checks": ["Plane-wave PAW DFT in VASP 6.6.1, at 0 K with no vibrations. rev-vdW-DF2 relaxed the structures, and r²SCAN+rVV10, optB88-vdW and BEEF-vdW are single points on those. These calculations missed our marks against measured monolayers, as their changes of work function are off by 69 to 87%, mostly too negative, and their energies are unchecked. A second, harder search of 55 random layers found a packing over 0.1 eV lower for 3 of them, by up to 0.3 eV (16%). It moved their changes of work function, which depend strongly on the packing, by about 0.14 eV (12%) on average, and by up to 1.6 eV."], "members": [{"member": "R–COOH → RCOO* + H*", "rev-vdW-DF2": -2.75, "r²SCAN+rVV10": -3.1, "optB88-vdW": -3.02, "BEEF-vdW": -2.37}, {"member": "R–PO(OH)₂ → RPO₃H* + H*", "note": "A proton has passed between the cell's heads, which hold 0 and 2 acidic H, so the equation gives only their average form.", "rev-vdW-DF2": -3.54, "r²SCAN+rVV10": -4.0, "optB88-vdW": -3.82, "BEEF-vdW": -2.94}, {"member": "R–SH → RS* + H*", "rev-vdW-DF2": -2.13, "r²SCAN+rVV10": -2.39, "optB88-vdW": -2.34, "BEEF-vdW": -1.71}], "agreement": {"margin": 0.1, "all methods": {"on_each_member's_sign": {"agree": 3, "disagree": 0}, "on_each_pair's_order": {"agree": 3, "disagree": 0}}, "r²SCAN+rVV10 against rev-vdW-DF2": {"on_each_member's_sign": {"agree": 3, "disagree": 0}, "on_each_pair's_order": {"agree": 3, "disagree": 0}, "mean_difference": -0.357, "mean_absolute_difference_as_percent_of_the_mean_size": 12.7, "mean_absolute_difference_in_changes_between_members_as_percent_of_their_mean_size": 14.2}, "optB88-vdW against rev-vdW-DF2": {"on_each_member's_sign": {"agree": 3, "disagree": 0}, "on_each_pair's_order": {"agree": 3, "disagree": 0}, "mean_difference": -0.253, "mean_absolute_difference_as_percent_of_the_mean_size": 9.0, "mean_absolute_difference_in_changes_between_members_as_percent_of_their_mean_size": 5.0}, "BEEF-vdW against rev-vdW-DF2": {"on_each_member's_sign": {"agree": 3, "disagree": 0}, "on_each_pair's_order": {"agree": 3, "disagree": 0}, "mean_difference": 0.467, "mean_absolute_difference_as_percent_of_the_mean_size": 16.6, "mean_absolute_difference_in_changes_between_members_as_percent_of_their_mean_size": 15.6}}}, {"quantity": "the change of work function, in eV", "methods_and_checks": ["Plane-wave PAW DFT in VASP 6.6.1, at 0 K with no vibrations. rev-vdW-DF2 relaxed the structures, and r²SCAN+rVV10, optB88-vdW and BEEF-vdW are single points on those. These calculations missed our marks against measured monolayers, as their changes of work function are off by 69 to 87%, mostly too negative, and their energies are unchecked. A second, harder search of 55 random layers found a packing over 0.1 eV lower for 3 of them, by up to 0.3 eV (16%). It moved their changes of work function, which depend strongly on the packing, by about 0.14 eV (12%) on average, and by up to 1.6 eV."], "members": [{"member": "R–COOH → RCOO* + H*", "rev-vdW-DF2": -1.58, "r²SCAN+rVV10": -1.62, "optB88-vdW": -1.58, "BEEF-vdW": -1.51}, {"member": "R–PO(OH)₂ → RPO₃H* + H*", "note": "A proton has passed between the cell's heads, which hold 0 and 2 acidic H, so the equation gives only their average form.", "rev-vdW-DF2": -1.54, "r²SCAN+rVV10": -1.58, "optB88-vdW": -1.54, "BEEF-vdW": -1.47}, {"member": "R–SH → RS* + H*", "rev-vdW-DF2": -1.33, "r²SCAN+rVV10": -1.31, "optB88-vdW": -1.33, "BEEF-vdW": -1.25}], "agreement": {"margin": 0.3, "all methods": {"on_each_member's_sign": {"agree": 3, "disagree": 0}, "on_each_pair's_order": {"agree": 0, "disagree": 0, "too_close_to_tell": 3}}, "r²SCAN+rVV10 against rev-vdW-DF2": {"on_each_member's_sign": {"agree": 3, "disagree": 0}, "on_each_pair's_order": {"agree": 0, "disagree": 0, "too_close_to_tell": 3}, "mean_difference": -0.02, "mean_absolute_difference_as_percent_of_the_mean_size": 2.2, "mean_absolute_difference_in_changes_between_members_as_percent_of_their_mean_size": null}, "optB88-vdW against rev-vdW-DF2": {"on_each_member's_sign": {"agree": 3, "disagree": 0}, "on_each_pair's_order": {"agree": 0, "disagree": 0, "too_close_to_tell": 3}, "mean_difference": 0.0, "mean_absolute_difference_as_percent_of_the_mean_size": 0.0, "mean_absolute_difference_in_changes_between_members_as_percent_of_their_mean_size": null}, "BEEF-vdW against rev-vdW-DF2": {"on_each_member's_sign": {"agree": 3, "disagree": 0}, "on_each_pair's_order": {"agree": 0, "disagree": 0, "too_close_to_tell": 3}, "mean_difference": 0.0733, "mean_absolute_difference_as_percent_of_the_mean_size": 4.9, "mean_absolute_difference_in_changes_between_members_as_percent_of_their_mean_size": null}}}]}